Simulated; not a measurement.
{"formula": "OsNF3", "space_group": "Cmcm", "property": "orbital make-up of the electronic states", "method": {"name": "r²SCAN+rVV10, with Löwdin's projections of the states", "program": "our DFT code", "known_error": "In our tests on 61 crystals, our DFT code and VASP agreed within 0.05 eV on a centre and 1 point on a share nine times in ten, but another choice of orbitals often changes a share by 10 to 60% of itself, and typically moves a centre by 0.1 eV, or by 0.3 for an early metal's d and 0.7 for a metal's p."}, "notes": ["Our DFT code projects the states on free atoms' orbitals, made orthogonal by Löwdin's method, and our own script averages over energy, so counts and shares are approximate.", "A shell's centre is the mean energy of the middle 80% of its filled states, over all its element's atoms, and its marks are the means around their 10% and 90% points. Its count includes its share of the bonds, so a formally empty shell has one too.", "What a shell has below the lowest energy that is counted, as in the 2s bands of N, O and F, is left out, so its count can be short.", "Energies are from the valence-band top, and states are counted down to −12 eV. A shell may have gaps between its marks, so its centre is a mean and needn't be a level. Weight in a distant band can pull a mark far out, and the centre too.", "The shares of the highest filled and the lowest empty state are means over any states that are degenerate with them. Those within 0.3 eV can differ, since a flatter band nearby can outweigh that state.", "The rest of the states lies in shells that aren't named, such as most elements' outer s, or in no orbital, as between the atoms. Most metals' empty p shells aren't projected on, so their neighbours' counts and shares take in part of that weight.", "These states are calculated without spin–orbit coupling, which would split Os 5d, and could mix or swap the make-up of the band edges.", "The remaining notes are on the crystal's structure and ground state.", "r²SCAN+rVV10 can choose the wrong magnetic order, or give one to a crystal that really has none."], "caution": "The crystal's structure or ground state is in some doubt; see the notes after the results.", "structure": {"cell": {"a": 8.066, "b": 5.431, "c": 5.344}, "sites": [["Os", "4c", 0, 0.2126, 0.25], ["N", "4a", 0, 0, 0], ["F", "4b", 0, 0.5, 0], ["F", "8g", 0.2309, 0.2683, 0.25]], "relaxed_in": "r²SCAN+rVV10", "starting_structure": "a guess, made by putting other elements into another crystal's structure, and relaxing or resizing it with learned potentials"}, "values": {"filled_shells": {"Os 5d": {"electrons_per_atom": 5.2, "centre_eV": -5.15, "lower_mark_eV": -8.2, "upper_mark_eV": -0.5}, "N 2p": {"electrons_per_atom": 3.6, "centre_eV": -5.14, "lower_mark_eV": -8.3, "upper_mark_eV": -1.8}, "F 2p": {"electrons_per_atom": 5.5, "centre_eV": -4.48, "lower_mark_eV": -7.1, "upper_mark_eV": -2.5}}, "shares_within_0.3_eV_of_the_valence_band_top_percent": {"Os 5d": 55, "F 2p": 30, "N 2p": 14, "the rest": 2}, "shares_within_0.3_eV_of_the_conduction_band_bottom_percent": {"Os 5d": 63, "F 2p": 34, "N 2p": 1, "the rest": 2}, "shares_of_the_highest_filled_state_percent": {"N 2p": 50, "Os 5d": 40, "F 2p": 8, "the rest": 2}, "shares_of_the_lowest_empty_state_percent": {"Os 5d": 65, "F 2p": 34, "the rest": 1}}, "ground_state": {"method": "r²SCAN+rVV10", "program": "our DFT code", "energy_above_hull_meV_per_atom": 21, "magnetic_order": "antiferromagnetic", "kind_of_order_is_decided_in_this_method": false}, "notes_on_the_results": {"notes": ["The remaining notes are on the crystal's structure and ground state.", "The magnetic order is undecided, since the lowest states are too close to rank with confidence.", "In its magnetic order, a distortion shifts atoms by up to 0.02 Å, which is averaged out in the structure that is given.", "In r²SCAN+rVV10, a gap as narrow as this crystal's is often half the real one, or less.", "Spin–orbit coupling takes the ground state's largest spin moment from 0.28 to 0.16 μB."]}, "run_times": {"this_property": ["Our DFT code, r²SCAN+rVV10 single point with density of states (20 atoms, 175 k-points, 768-point k-mesh for the density of states, spin-polarised): 66 s on 16 vCPUs (AMD EPYC)."]}}